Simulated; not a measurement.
{"formula": "YVN2", "space_group": "P6_3/mmc", "property": "Bader charges", "method": {"name": "r²SCAN, with Bader's analysis of the density", "program": "our DFT code", "known_error": "In our tests on over 100 crystals, our DFT code's and VASP's mean charges of an element differed by 0.01 e in the median, and by about 0.3 e at most, in perchlorates, where our DFT code's match a calculation with all the electrons."}, "notes": ["A Bader charge is not an oxidation state: in a salt it's usually smaller, and in an alloy it also counts how the atoms share the space.", "Our own script averages the atoms' charges, and gives any maximum of the density on a bond between two like atoms of a non-metal or metalloid to those atoms.", "The remaining notes are on the crystal's structure and ground state.", "A non-collinear magnetic order, of which none was calculated, may be lower.", "r²SCAN can choose the wrong magnetic order, or give one to a crystal that really has none."], "caution": "The crystal's structure or ground state is in some doubt; see the notes after the results.", "structure": {"cell": {"a": 3.114, "c": 10.699}, "sites": [["Y", "2a", 0, 0, 0], ["V", "2c", "1/3", "2/3", 0.25], ["N", "4f", "1/3", "2/3", 0.6378]], "relaxed_in": "r²SCAN", "starting_structure": "a guess, made by putting other elements into a structure that a learned potential had relaxed, and scaling its cell"}, "values": {"mean_charges_e": {"Y": 1.84, "V": 1.61, "N": -1.73}, "mean_basin_volumes_Å3": {"Y": 11.7, "V": 9.1, "N": 12.1}}, "ground_state": {"method": "r²SCAN", "program": "our DFT code", "energy_above_hull_meV_per_atom": 282, "magnetic_order": "antiferromagnetic"}, "notes_on_the_results": {"notes": ["The remaining notes are on the crystal's structure and ground state.", "Calculated moments can open a gap as narrow as this crystal's in one that is really a metal, as r²SCAN's do in TaSe₂, though a real gap may also be wider."]}, "run_times": {"this_property": ["Our DFT code, r²SCAN single point with Bader charges (32 atoms, 320 k-points, spin-polarised): 96 s on 16 vCPUs (AMD EPYC)."]}}